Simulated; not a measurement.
{"property": "how strain changes a point defect's energies", "host": "germanium", "formula": "Ge", "defect": "S on a site of Ge paired with Sb on a site of Ge", "symbol": "S_Ge–Sb_Ge", "method": "Plane-wave PAW DFT, in a supercell of 256 sites with one k-point away from Γ, Gaussian smearing of 0.01 eV and no symmetry, at 0 K and without vibrations, dispersion or spin–orbit coupling. Each charge starts from its own lowest site, structure and spin, which a search of many sites, rebonded shapes and random moves had found in r²SCAN and HSE06, without strain and with an older build. Other low shapes or spins were tried again here, and any that came lower was taken. HSE06 relaxed the atoms to 0.005 eV/Å without strain, and to 0.01 at each strain of the series. DD-r²SCAN and r²SCAN each moved the atoms again, without strain. Each method has its own lattice and elastic constants, and its cutoff's middle is 390 eV in HSE06, 450 eV in DD-r²SCAN and 450 eV in r²SCAN. DD-r²SCAN is a dielectric-dependent global hybrid on r²SCAN, whose 5.8% of exact exchange is the inverse of r²SCAN's optical permittivity. Each relaxed cell was searched for lower electronic states. A strained one starts from the unstrained structure and magnetic order, so another form may come lower under strain. Dipoles come from the stress less the perfect supercell's, averaged over the defect's own symmetry. Charged formation energies have Kumagai and Oba's correction, with r²SCAN's static permittivity and its slope in the strain. Their dipoles take the band edge's own slope, in place of the program's estimated offset.", "known_error": "Against measurements, and as a share of their mean size, HSE06 missed the volumes of 12 dopants in Si, Ge, GaAs and diamond by 20% on average, the pressure shifts of 16 levels in Si, Ge, GaAs and InP by 19%, and the traceless dipoles of 6 defects in Si and diamond by 26%, with every clear sign right. Most of those levels' shifts are largely the band's own. No other host was checked, and so no oxide or nitride.", "definitions": "Strain and stress are positive in tension. The conventional cell's a lies along x and its b in the plane of x and y, and tensors are listed as xx, yy, zz, yz, xz and xy. The elastic dipole is minus the formation energy's slope in the strain, with the atoms' chemical potentials fixed. The relaxation volume is that energy's slope in the pressure, where 1 Å³ is 6.24 meV/GPa. It's the crystal's change of volume at a fixed number of sites. An atom's listed neighbours are only its nearest, and may leave out bonds that are over about a tenth longer. A charged defect's values depend on where its electrons go, and have the Fermi level tied to the valence band's top unless they name the conduction band. Where a strain splits either edge, dipoles and slopes take its mean, while the series takes the highest valence state and the lowest conduction one. Germanium's gap and conduction edge are taken at L, as in the real crystal, though a method can put Γ lower. Under biaxial strain the crystal is a film on the named plane with a free face, and under uniaxial stress a bar along the named direction with free sides, both by linear elasticity. Slopes are for the printed orientation under each equivalent plane or direction. The series takes at each sign the one that lowers the energy most, as if the defect could turn.", "notes": ["In this host relaxation volumes, and the slopes that follow from them, depend on the supercell's size. In r²SCAN a larger supercell changed 9 of 13 tested states' relaxation volumes in this host by 12 to 36%."], "host_crystal": {"space_group": "Fd-3m", "a_b_c_Å": {"HSE06": [5.686, 5.686, 5.686], "DD-r²SCAN": [5.667, 5.667, 5.667], "r²SCAN": [5.676, 5.676, 5.676]}, "volume_per_atom_Å3": {"HSE06": 22.98, "DD-r²SCAN": 22.75, "r²SCAN": 22.86}, "bulk_modulus_GPa": {"HSE06": 72, "DD-r²SCAN": 74, "r²SCAN": 72}, "elastic_constants_in_HSE06_GPa": {"C11": 128, "C12": 44, "C44": 68}, "band_gap_eV": {"HSE06": 0.74, "DD-r²SCAN": 0.67, "r²SCAN": 0.43}, "gap_under_pressure_meV_per_GPa": {"HSE06": 50.6, "DD-r²SCAN": 48.3, "r²SCAN": 46.5}, "dipole_to_add_per_unit_charge_for_the_conduction_band_in_HSE06_eV": [3.7, 3.7, 3.7, 0.0, 0.0, 0.0]}, "states": [{"charge": 1, "net_spin_μB": 0, "structure_in_HSE06": {"point_group_within_0.04_Å": "3m", "in_words": "One S has 3 Ge at 2.39 to 2.40 Å, and lies 1.09 Å from a site of Ge, which in the perfect crystal has 4 neighbours at a mean 2.46 Å. One Sb has 3 Ge at 2.62 Å, and lies 0.21 Å from a site of Ge, which in the perfect crystal has 4 neighbours at a mean 2.46 Å.", "nearest_atoms_Å": ["S 0.97 -0.97 -0.97", "Sb -0.97 0.97 0.97", "Ge -1.07 -1.85 -1.85", "Ge 1.85 1.07 -1.85", "Ge 1.85 -1.85 1.07", "Ge -2.58 2.58 -0.32", "Ge -2.58 -0.32 2.58", "Ge 0.32 2.58 2.58"]}, "Bader_charges_and_volumes_in_HSE06": "S -0.88 e and 24.7 Å³; Sb +0.01 e and 33.5 Å³", "elastic_dipole_eV": {"HSE06": [5.3, 5.3, 5.3, 4.0, -4.0, -4.0], "DD-r²SCAN": [5.9, 5.9, 5.9, 4.0, -4.0, -4.0], "r²SCAN": [5.9, 5.9, 5.9, 3.9, -3.9, -3.9]}, "relaxation_volume_Å3": {"HSE06": 11.7, "DD-r²SCAN": 12.8, "r²SCAN": 13.2}, "relaxation_volume_with_the_Fermi_level_at_the_conduction_band_Å3": {"HSE06": 19.8, "DD-r²SCAN": 20.6, "r²SCAN": 20.6}, "slopes_of_the_formation_energy": {"meV_per_%_of_biaxial_strain": {"(0 0 1), (0 1 0), (1 0 0)": {"HSE06": -69, "DD-r²SCAN": -77, "r²SCAN": -77}}, "meV_per_%_of_strain_under_uniaxial_stress": {"[1 1 0], [1 0 1], [0 1 -1]": {"HSE06": 7, "DD-r²SCAN": 3, "r²SCAN": 2}, "[1 -1 0], [1 0 -1], [0 1 1]": {"HSE06": -74, "DD-r²SCAN": -79, "r²SCAN": -77}}}}], "agreement_of_the_methods": "Each of the defect's volumes and slopes has 3 methods. Of the 4 that aren't close to zero, they agree on every sign, and their range is a median 8% of the largest size.", "series_in_HSE06": {"hydrostatic_pressure": {"volume_change_%": [-1.5, 0.0, 1.5], "pressure_GPa": [1.13, 0.0, -1.04], "band_gap_eV": [0.796, 0.74, 0.686], "charge_+1": {"change_in_formation_energy_meV": [78, 0, -79], "the_same_at_the_conduction_band_meV": [134, 0, -133], "mean_distance_from_S_to_its_3_nearest_Ge_Å": [2.383, 2.394, 2.405], "mean_distance_from_Sb_to_its_3_nearest_Ge_Å": [2.612, 2.621, 2.63]}}, "biaxial_strain_on_(0 0 1)_unless_another_is_named": {"strain_%": [-2.0, -1.0, 0.0, 1.0, 2.0], "stress_GPa": [-3.05, -1.47, 0.0, 1.36, 2.62], "volume_change_per_unit_strain": 1.3, "band_gap_eV": [0.715, 0.735, 0.74, 0.598, 0.45], "rise_of_the_valence_top_beyond_its_mean_slope_meV": [101, 48, 0, 91, 179], "what_spin–orbit_coupling_would_add_to_that_rise_meV": [1, 0, 0, -35, -54], "charge_+1": {"change_in_formation_energy_meV": [208, 110, 0, 16, 16], "the_same_at_the_conduction_band_meV": [183, 104, 0, -127, -274], "mean_distance_from_S_to_its_3_nearest_Ge_Å": [2.376, 2.385, 2.394, 2.404, 2.413], "mean_distance_from_Sb_to_its_3_nearest_Ge_Å": [2.606, 2.614, 2.621, 2.629, 2.638]}}, "uniaxial_stress_along_[1 1 0]_unless_another_is_named": {"strain_%": [-1.0, 0.0, 1.0], "stress_GPa": [-1.42, 0.0, 1.35], "volume_change_per_unit_strain": 0.64, "band_gap_eV": [0.639, 0.74, 0.616], "rise_of_the_valence_top_beyond_its_mean_slope_meV": [68, 0, 44], "what_spin–orbit_coupling_would_add_to_that_rise_meV": [-27, 0, -12], "charge_+1": {"direction": ["[1 1 0]", null, "[1 -1 0]"], "change_in_formation_energy_meV": [58, 0, -34], "the_same_at_the_conduction_band_meV": [-43, 0, -159], "mean_distance_from_S_to_its_3_nearest_Ge_Å": [2.387, 2.394, 2.395], "mean_distance_from_Sb_to_its_3_nearest_Ge_Å": [2.616, 2.621, 2.623]}}}, "run_times": ["r²SCAN relaxation and search for lower states of the perfect supercell, in the DFT code (256 atoms): 252 s on 32 vCPUs (AMD EPYC).", "r²SCAN relaxation, in the DFT code, 2 runs (256 atoms): 358 to 365 s each on 16 vCPUs (Intel Xeon 6975P-C).", "HSE06 relaxation and search for lower states of the perfect supercell, in the DFT code (256 atoms): 84 s on one H200.", "HSE06 relaxation and search for lower states, in the DFT code (256 atoms): 91 s on one H100.", "HSE06 relaxations and searches for lower states under strain of the perfect supercell, in the DFT code, 4 runs (256 atoms): 146 to 266 s each on one H200.", "HSE06 relaxations and searches for lower states under strain, in the DFT code (256 atoms): 668 s on one H100.", "DD-r²SCAN relaxation and search for lower states of the perfect supercell, in the DFT code (256 atoms): 108 s on one H200.", "DD-r²SCAN relaxation and search for lower states, in the DFT code (256 atoms): 111 s on one H100.", "r²SCAN relaxation and search for lower states, in the DFT code (256 atoms): 423 s on 32 vCPUs (Intel Xeon 6975P-C)."]}